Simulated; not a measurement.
{"formula": "Cs2Be3S4", "space_group": "Ibam", "property": "band gap", "method": {"name": "HSE06, without phonons or spin–orbit coupling, but for the values that name the coupling", "program": "dft", "known_error": "In our tests on 150 semiconductors to which it gave 1 to 4 eV, HSE06 missed the measured gap by 0.3 eV on average, and was up to about 1 eV too narrow in ionic ones."}, "notes": ["Coordinates of k are in the reciprocal axes of the conventional cell."], "values": {"band_gap_eV": 3.94, "gap_type": "indirect", "valence_top_at": "Γ", "conduction_bottom_at": "zone-boundary point k = (0, 0, 1)", "least_direct_gap_eV": 4.02, "least_direct_gap_at": "zone-boundary point k = (0, 0, 1)", "band_gap_with_spin_orbit_eV": 3.92}, "structure": {"cell": {"a": 5.35, "b": 10.548, "c": 13.86}, "sites": [["Cs", "8j", 0.2376, 0.3776, 0], ["Be", "4a", 0, 0, 0.25], ["Be", "8g", 0, 0.2645, 0.25], ["S", "16k", 0.2236, 0.1332, 0.1689]], "relaxed_in": "r²SCAN", "starting_structure": "a guess, made by putting other elements into another crystal's structure, and relaxing or resizing it with learned potentials"}, "ground_state": {"method": "r²SCAN", "program": "dft", "energy_above_hull_meV_per_atom": 3, "band_gap_eV": 3.42, "magnetic_order": "none"}, "notes_on_the_results": {"notes": ["The gap with spin–orbit coupling is HSE06's, less the 0.02 eV that the coupling takes from the gap in r²SCAN on this structure."]}, "run_times": {"this_property": ["HSE06 single point with band energies (18 atoms, 24 k-points, bands at 3 k-points): 18 s on 16 vCPUs (Intel Xeon).", "r²SCAN+SOC single point with band energies (18 atoms, 45 k-points, with a search for the band edges over many further k-points): 22 s on 16 vCPUs (Intel Xeon).", "Together these used 11 vCPU-minutes.", "Of these, the runs added for a study of the band edges with spin–orbit coupling (methods run: r²SCAN+SOC) used 5.9 vCPU-minutes.", "A calculation may also rest on runs that weren't added for it."]}}